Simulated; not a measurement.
{"formula": "Zr3Rh2Ga4", "space_group": "P-6", "property": "orbital make-up of the electronic states", "method": {"name": "r²SCAN, with Löwdin's projections of the states", "program": "our DFT code", "known_error": "In our tests on 61 crystals, our DFT code and VASP agreed within 0.05 eV on a centre and 1 point on a share nine times in ten, but another choice of orbitals often changes a share by 10 to 60% of itself, and typically moves a centre by 0.1 eV, or by 0.3 for an early metal's d and 0.7 for a metal's p."}, "notes": ["Our DFT code projects the states on free atoms' orbitals, made orthogonal by Löwdin's method, and our own script averages over energy, so counts and shares are approximate.", "A shell's centre is the mean energy of the middle 80% of its filled states, over all its element's atoms, and its marks are the means around their 10% and 90% points. Its count includes its share of the bonds, so a formally empty shell has one too.", "Energies are from the Fermi level, and states are counted down to −12 eV, or −17 for Zr 4d, Ga 4s and Ga 4p. A shell may have gaps between its marks, so its centre is a mean and needn't be a level. Weight in a distant band can pull a mark far out, and the centre too.", "Densities of states are of both spins, and are converged to about 5%, except beside narrow peaks and in dips. Those at the Fermi level are averaged over about 0.1 eV, so beside a steep edge they take in its tail.", "The rest of the states lies in shells that aren't named, such as most elements' outer s, or in no orbital, as between the atoms. Most metals' empty p shells aren't projected on, so their neighbours' counts and shares take in part of that weight."], "structure": {"cell": {"a": 6.818, "c": 3.844}, "sites": [["Zr", "3j", 0.008, 0.4114, 0], ["Rh", "1a", 0, 0, 0], ["Rh", "1d", "1/3", "2/3", 0.5], ["Ga", "1f", "2/3", "1/3", 0.5], ["Ga", "3k", 0.0054, 0.7515, 0.5]], "relaxed_in": "r²SCAN", "starting_structure": "a guess, made by putting other elements into another crystal's structure, and relaxing or resizing it with learned potentials"}, "values": {"filled_shells": {"Zr 4d": {"electrons_per_atom": 2.9, "centre_eV": -2.29, "lower_mark_eV": -5.7, "upper_mark_eV": -0.4}, "Rh 4d": {"electrons_per_atom": 8.3, "centre_eV": -2.99, "lower_mark_eV": -4.4, "upper_mark_eV": -1.4}, "Ga 4s": {"electrons_per_atom": 1.1, "centre_eV": -7.01, "lower_mark_eV": -9.2, "upper_mark_eV": -2.9}, "Ga 4p": {"electrons_per_atom": 2.3, "centre_eV": -3.03, "lower_mark_eV": -7.0, "upper_mark_eV": -0.6}}, "states_at_the_fermi_level_per_eV_per_atom": 0.41, "mean_states_per_eV_per_atom_in_ranges_from_the_fermi_level": {"−1.5 to 0 eV": 0.63, "−0.3 to 0 eV": 0.49, "0 to 0.3 eV": 0.31, "0 to 1.5 eV": 0.53}, "shares_at_the_fermi_level_percent": {"Zr 4d": 53, "Ga 4p": 25, "Rh 4d": 14, "Ga 4s": 2, "the rest": 6}, "states_at_the_fermi_level_per_eV_per_atom_of_its_element": {"Zr 4d": 0.66, "Rh 4d": 0.25, "Ga 4s": 0.018, "Ga 4p": 0.23}}, "ground_state": {"method": "r²SCAN", "program": "our DFT code", "energy_above_hull_meV_per_atom": 0, "magnetic_order": "none"}, "notes_on_the_results": {"notes": ["Within 1.5 eV of the Fermi level the density of states, per eV and atom and averaged over about 0.1 eV, is highest (0.95) at +1.20 eV. Within 1.5 eV of the Fermi level it is lowest (0.18) at +0.70 eV."]}, "run_times": {"this_property": ["Our DFT code, r²SCAN single point with density of states (9 atoms, 324 k-points, 2,057-point k-mesh for the density of states): 32 s on 16 vCPUs (AMD EPYC)."]}}